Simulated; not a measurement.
{"property": "how strain changes a point defect's energies", "host": "polar orthorhombic HfO2", "formula": "HfO2", "defect": "F on a site of O paired with Mg on a site of Hf", "symbol": "F_O–Mg_Hf", "method": "Plane-wave PAW DFT, in a supercell of 144 sites with one k-point away from Γ, Gaussian smearing of 0.01 eV and no symmetry, at 0 K and without vibrations, dispersion or spin–orbit coupling. Each charge starts from its own lowest site, structure and spin, which a search of many sites, rebonded shapes and random moves had found in r²SCAN and HSE06, without strain and with an older build. HSE06 relaxed the atoms to 0.005 eV/Å without strain, and to 0.01 at each strain of the series. DD-r²SCAN and r²SCAN each moved the atoms again, without strain. Each method has its own lattice and elastic constants, and its cutoff's middle is 510 eV in HSE06, 570 eV in DD-r²SCAN and 570 eV in r²SCAN. DD-r²SCAN is a dielectric-dependent global hybrid on r²SCAN, whose 21.2% of exact exchange is the inverse of r²SCAN's optical permittivity. Each relaxed cell was searched for lower electronic states. A strained one starts from the unstrained structure and magnetic order, so another form may come lower under strain. Dipoles come from the stress less the perfect supercell's, averaged over the defect's own symmetry. Charged formation energies have Kumagai and Oba's correction, with r²SCAN's static permittivity and its slope in the strain. Their dipoles take the band edge's own slope, in place of the program's estimated offset.", "known_error": "Against measurements, and as a share of their mean size, HSE06 missed the volumes of 12 dopants in Si, Ge, GaAs and diamond by 20% on average, the pressure shifts of 16 levels in Si, Ge, GaAs and InP by 19%, and the traceless dipoles of 6 defects in Si and diamond by 26%, with every clear sign right. Most of those levels' shifts are largely the band's own. No other host was checked, and so no oxide or nitride.", "definitions": "Strain and stress are positive in tension. The conventional cell's a lies along x and its b in the plane of x and y, and tensors are listed as xx, yy, zz, yz, xz and xy. The elastic dipole is minus the formation energy's slope in the strain, with the atoms' chemical potentials fixed. The relaxation volume is that energy's slope in the pressure, where 1 Å³ is 6.24 meV/GPa. It's the crystal's change of volume at a fixed number of sites. An atom's listed neighbours are only its nearest, and may leave out bonds that are over about a tenth longer. A charged defect's values depend on where its electrons go, and have the Fermi level tied to the valence band's top unless they name the conduction band. Where a strain splits either edge, dipoles and slopes take its mean, while the series takes the highest valence state and the lowest conduction one. Under biaxial strain the crystal is a film on the named plane with a free face, and under uniaxial stress a bar along the named direction with free sides, both by linear elasticity. The values hold only for the printed form and its copies under the host's symmetry. Any form on an unlike site or along an unlike bond wasn't strained, though it can lie close in energy and have slopes of the other sign.", "notes": ["By the search it can also take the charge +1 and +2, at which it wasn't strained."], "host_crystal": {"space_group": "Pca2_1", "a_b_c_Å": {"HSE06": [5.245, 5.034, 5.061], "DD-r²SCAN": [5.226, 5.017, 5.043], "r²SCAN": [5.246, 5.03, 5.059]}, "volume_per_atom_Å3": {"HSE06": 11.14, "DD-r²SCAN": 11.02, "r²SCAN": 11.12}, "bulk_modulus_GPa": {"HSE06": 222, "DD-r²SCAN": 235, "r²SCAN": 223}, "elastic_constants_in_HSE06_GPa": {"C11": 384, "C12": 146, "C13": 108, "C22": 425, "C23": 134, "C33": 416, "C44": 100, "C55": 93, "C66": 137}, "band_gap_eV": {"HSE06": 6.09, "DD-r²SCAN": 6.9, "r²SCAN": 4.94}, "gap_under_pressure_meV_per_GPa": {"HSE06": 8.8, "DD-r²SCAN": 11.3, "r²SCAN": 11.1}, "dipole_to_add_per_unit_charge_for_the_conduction_band_in_HSE06_eV": [-0.1, 2.9, 3.4, 0.0, 0.0, 0.0]}, "states": [{"charge": -1, "net_spin_μB": 0, "structure_in_HSE06": {"point_group_within_0.1_Å": "1", "in_words": "One F has 1 Mg at 2.10 Å, 2 Hf at 2.25 to 2.26 Å and 1 O at 2.50 Å, and lies on a site of O, which in the perfect crystal has 3 neighbours at a mean 2.10 Å. One Mg has 5 O at 2.10 to 2.23 Å, 1 F at 2.10 Å and 1 O at 2.50 Å, and lies 0.18 Å from a site of Hf, which in the perfect crystal has 7 neighbours at a mean 2.15 Å.", "nearest_atoms_Å": ["F -0.47 0.84 -0.42", "Mg 0.48 -0.83 0.43", "O -1.03 -1.78 1.54", "O 0.94 0.22 2.21", "O 1.64 -2.19 1.60", "O 2.11 0.23 -0.46", "O 1.49 -2.22 -0.99", "Hf -2.31 1.92 0.33", "Hf 0.07 1.93 -2.31", "O -1.26 -1.85 -1.05", "O -1.21 3.17 -0.98"]}, "Bader_charges_and_volumes_in_HSE06": "F -0.85 e and 12.1 Å³; Mg +1.78 e and 4.9 Å³; the perfect host's Hf +2.78 e and 9.7 Å³; the perfect host's O -1.39 e and 11.9 Å³", "elastic_dipole_eV": {"HSE06": [-0.7, 1.5, 3.4, -0.2, 1.0, -0.9], "DD-r²SCAN": [-1.1, 1.2, 3.2, -0.2, 0.9, -1.0], "r²SCAN": [-1.0, 1.1, 3.2, -0.3, 0.9, -1.0]}, "relaxation_volume_Å3": {"HSE06": 1.0, "DD-r²SCAN": 0.8, "r²SCAN": 0.8}, "relaxation_volume_with_the_Fermi_level_at_the_conduction_band_Å3": {"HSE06": -0.4, "DD-r²SCAN": -1.1, "r²SCAN": -1.0}, "slopes_of_the_formation_energy": {"meV_per_%_of_biaxial_strain": {"(0 0 1)": {"HSE06": 12, "DD-r²SCAN": 18, "r²SCAN": 19}}, "meV_per_%_of_strain_under_uniaxial_stress": {"[1 0 0]": {"HSE06": 17, "DD-r²SCAN": 20, "r²SCAN": 19}}}}, {"charge": -3, "net_spin_μB": 0, "structure_in_HSE06": {"point_group_within_0.1_Å": "1", "in_words": "One Mg has 1 F at 2.06 Å and 5 O at 2.11 to 2.24 Å, and lies 0.18 Å from a site of Hf, which in the perfect crystal has 7 neighbours at a mean 2.15 Å. One F has 1 Mg at 2.06 Å, 1 Hf at 2.22 Å and 1 Hf at 2.38 Å, and lies on a site of O, which in the perfect crystal has 3 neighbours at a mean 2.10 Å. The host's other largest moves are O by 0.67 Å.", "nearest_atoms_Å": ["Mg 0.48 -0.83 0.38", "F -0.48 0.82 -0.40", "O -1.04 -1.78 1.49", "O 2.15 0.18 -0.45", "O 1.63 -2.19 1.52", "O 0.93 0.21 2.17", "Hf -2.30 1.90 0.27", "O 1.46 -2.22 -1.06", "Hf 0.02 1.91 -2.46", "O -0.80 0.54 -6.03"]}, "Bader_charges_and_volumes_in_HSE06": "Mg +1.78 e and 4.8 Å³; F -0.86 e and 12.2 Å³", "elastic_dipole_eV": {"HSE06": [1.8, 9.5, 17.6, -4.9, 0.2, -0.6], "DD-r²SCAN": [1.5, 9.5, 18.0, -5.5, -0.2, -0.5], "r²SCAN": [1.4, 9.2, 17.4, -4.8, -0.2, -0.7]}, "relaxation_volume_Å3": {"HSE06": 6.8, "DD-r²SCAN": 6.6, "r²SCAN": 6.7}, "relaxation_volume_with_the_Fermi_level_at_the_conduction_band_Å3": {"HSE06": 2.6, "DD-r²SCAN": 1.1, "r²SCAN": 1.3}, "slopes_of_the_formation_energy": {"meV_per_%_of_biaxial_strain": {"(0 0 1)": {"HSE06": -11, "DD-r²SCAN": -1, "r²SCAN": -2}}, "meV_per_%_of_strain_under_uniaxial_stress": {"[1 0 0]": {"HSE06": 39, "DD-r²SCAN": 46, "r²SCAN": 44}}}}], "levels": [{"transition": "(-1/-3)", "notes": ["In r²SCAN it lies outside the gap."], "above_the_valence_band_eV": {"HSE06": 5.79, "DD-r²SCAN": 6.3, "r²SCAN": 4.96}, "growth_of_its_distance_from_the_valence_band_meV_per_GPa": {"HSE06": 18, "DD-r²SCAN": 18, "r²SCAN": 18}, "growth_of_its_distance_from_the_conduction_band_meV_per_GPa": {"HSE06": -9, "DD-r²SCAN": -7, "r²SCAN": -7}}], "agreement_of_the_methods": "Each of the defect's volumes and slopes has 3 methods. Of the 10 that aren't close to zero, they agree on every sign, and their range is a median 25% of the largest size. They agree on the order of the charges' volumes.", "series_in_HSE06": {"hydrostatic_pressure": {"volume_change_%": [-1.5, 0.0, 1.5], "pressure_GPa": [3.48, 0.0, -3.15], "band_gap_eV": [6.121, 6.085, 6.062], "charge_-1": {"change_in_formation_energy_meV": [16, 0, -24], "mean_distance_from_F_to_its_1_nearest_Mg_Å": [2.087, 2.103, 2.119], "mean_distance_from_Mg_to_its_5_nearest_O_Å": [2.134, 2.142, 2.149]}, "charge_-3": {"change_in_formation_energy_meV": [134, 0, -140], "mean_distance_from_Mg_to_its_1_nearest_F_Å": [2.045, 2.057, 2.069], "mean_distance_from_F_to_its_1_nearest_Mg_Å": [2.045, 2.057, 2.069]}, "(-1/-3)_above_the_valence_band_eV": [5.845, 5.787, 5.728]}, "biaxial_strain_on_(0 0 1)": {"strain_%": [-2.0, -1.0, 0.0, 1.0, 2.0], "stress_GPa": [-10.51, -5.04, 0.0, 4.52, 8.34], "volume_change_per_unit_strain": 1.42, "band_gap_eV": [6.093, 6.098, 6.085, 6.081, 6.102], "rise_of_the_valence_top_beyond_its_mean_slope_meV": [17, -2, 0, -3, -18], "charge_-1": {"change_in_formation_energy_meV": [-91, -22, 0, 2, -10], "mean_distance_from_F_to_its_1_nearest_Mg_Å": [2.053, 2.079, 2.103, 2.128, 2.157], "mean_distance_from_Mg_to_its_5_nearest_O_Å": [2.134, 2.137, 2.142, 2.145, 2.145]}, "charge_-3": {"change_in_formation_energy_meV": [-157, -17, 0, -30, -95], "mean_distance_from_Mg_to_its_1_nearest_F_Å": [2.018, 2.037, 2.057, 2.077, 2.096], "mean_distance_from_F_to_its_1_nearest_Mg_Å": [2.018, 2.037, 2.057, 2.077, 2.096]}, "(-1/-3)_above_the_valence_band_eV": [5.754, 5.789, 5.787, 5.77, 5.744]}, "uniaxial_stress_along_[1 0 0]": {"strain_%": [-1.0, 0.0, 1.0], "stress_GPa": [-3.36, 0.0, 3.11], "volume_change_per_unit_strain": 0.54, "band_gap_eV": [6.071, 6.085, 6.102], "charge_-1": {"change_in_formation_energy_meV": [-21, 0, 14], "mean_distance_from_F_to_its_1_nearest_Mg_Å": [2.106, 2.103, 2.098], "mean_distance_from_Mg_to_its_5_nearest_O_Å": [2.142, 2.142, 2.141]}, "charge_-3": {"change_in_formation_energy_meV": [-49, 0, 28], "mean_distance_from_Mg_to_its_1_nearest_F_Å": [2.059, 2.057, 2.055], "mean_distance_from_F_to_its_1_nearest_Mg_Å": [2.059, 2.057, 2.055]}, "(-1/-3)_above_the_valence_band_eV": [5.773, 5.787, 5.794]}}, "run_times": ["HSE06 relaxation and search for lower states of the perfect supercell, in the DFT code (144 atoms): 43 s on one H200.", "HSE06 relaxation and search for lower states, in the DFT code, 2 runs (144 atoms): 3,008 to 3,467 s each on 16 vCPUs (AMD EPYC 9755).", "HSE06 relaxations and searches for lower states under strain of the perfect supercell, in the DFT code, 3 runs (144 atoms): 71 to 142 s each on one H200.", "HSE06 relaxations and searches for lower states under strain, in the DFT code, 2 runs (144 atoms): 18,314 to 35,109 s each on 16 vCPUs (Intel Xeon).", "DD-r²SCAN relaxation and search for lower states of the perfect supercell, in the DFT code (144 atoms): 57 s on one H100.", "DD-r²SCAN relaxation and search for lower states, in the DFT code, 2 runs (144 atoms): 67 to 72 s each on one H100.", "r²SCAN relaxation and search for lower states of the perfect supercell, in the DFT code (144 atoms): 171 s on 16 vCPUs (AMD EPYC).", "r²SCAN relaxation and search for lower states, in the DFT code, 2 runs (144 atoms): 283 to 532 s each on 16 vCPUs (Intel Xeon)."]}